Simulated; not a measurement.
{"subject": "a clean grain boundary", "material": "TiSi2 (C54)", "boundary": "(132) twin boundary", "method": "Plane-wave PAW DFT in our DFT code, at 0 K, without vibrations or spin–orbit coupling. The cell is a periodic bicrystal of 144 atoms, with two equivalent boundaries about 13 Å apart. r²SCAN relaxed its atoms (to 0.01 eV/Å, from a shaken start in place of the program's test for saddles) and its third vector, with the other two held at r²SCAN's bulk lattice. The boundary's energy is the bicrystal's excess over the perfect crystal, on the same k-points in the plane. The work of separation is the energy to part one boundary into two faces in the same repeat, so it has no plastic work and no larger reconstruction. The faces are as the cut leaves them, and may keep part of the boundary. r²SCAN relaxed the faces on a coarser mesh, and their energy is on the bicrystal's. The values in PBEsol and RPBE are single points on r²SCAN's structures, scaled evenly to each method's own bulk volume. The bicrystal's mesh has 44 k-points, a Gaussian smearing of 0.15 eV is extrapolated to none, and the smooth cutoff's middle is 450 eV in r²SCAN, 450 eV in PBEsol and 450 eV in RPBE. The search for lower electronic states was on for these energies.", "search": "Potentials only proposed the structures. 1,381 trials, many with annealing, varied the grains' slide and the boundary's number of atoms, in one coincidence cell alone, at the crystal's own composition. Most ran on the learned potential NEP89, and the learned potential PET-MAD ranked the best. The first two searches, which were independent, ended on the same energy. r²SCAN relaxed 4 candidates, and this is the lowest that ended soundly, or the simplest within 0.003 J/m² plus 0.7% of it. The cut is the weakest that the potential found among 125 flat and wavy ones, with the two weakest compared in r²SCAN.", "lab_check": "Our energies of conducting compounds' boundaries have no lab check, as we found no usable measurement.", "our_tests": "These are of samples from all our crystals. Of 62 boundaries searched again, about three times as long and from other seeds, 4 fell by 3 to 5% in energy and no other by over 1%. In 30, grains 1.7 times as thick changed the energy by 1.3% on average (at most 6.5%), and the excess volume by 0.03 Å (10% of its mean). Relaxing 13 again, with no symmetry and the program's own tolerances and test for saddles, left 12 within 0.5%, while one grain of the other transformed. On six, VASP's r²SCAN was within 3% of our DFT code's in the work of separation, and in the energy within 4%, or 0.003 J/m² for a twin of 0.02.", "doubts": ["Its work of separation is an upper bound, as a larger repeat or a further search may find a weaker cut."], "geometry": {"relation": "The upper grain is the lower one turned by 180° about the boundary's normal.", "disorientation_deg": 82, "lower_grain's_directions": {"x": "[1-11]"}, "r²SCAN_lattice_constants_A": [4.779, 8.228, 8.521], "space_group": "Fddd", "in_series": ["twins by 180° about the boundary's normal"]}, "boundary_energy_J_m2": {"r²SCAN": 1.065, "PBEsol": 1.07, "RPBE": 0.948}, "work_of_separation_J_m2": {"r²SCAN": 2.93, "PBEsol": 3.37, "RPBE": 2.54}, "agreement": "The methods agree on the sign of the boundary's energy, and span 11% of r²SCAN's value. The methods agree on the sign of the work of separation, and span 28% of r²SCAN's value.", "r²SCAN_form": {"about": "A bond joins unlike atoms within 3.47 Å, so any between like atoms go uncounted. An atom is disturbed if its nearest shells, of twelve or more atoms, lie, as a root mean square, over a tenth of the shortest bond from their places in either grain. A hole's radius is the distance from its middle to the nearest nucleus. Counts are for one boundary.", "excess_volume_A3_per_A2": 0.17, "repeat_in_coincidence_cells": 1, "repeat's_area_A2": 80.7, "the_boundary's_plane_is": "a glide plane", "disturbed_atoms_per_nm2": 37.2, "net_bonds_missing_per_nm2": 5.0, "bonds_cut_in_separation_per_nm2": 26.0, "shortest_distances_A": {"bicrystal": {"Si–Si": 2.44, "Si–Ti": 2.47, "Ti–Ti": 3.09}, "bulk": {"Si–Si": 2.52, "Si–Ti": 2.55, "Ti–Ti": 3.19}}, "roomiest_hole's_radius_A": {"bicrystal": 1.94, "bulk": 1.74}}, "r²SCAN_sites": {"about": "The 12 most disturbed of the boundary's unlike sites, and then the bulk's.", "columns": ["element", "height_over_the_boundary_A", "in_each_repeat", "bonds", "shortest_bond_A", "mean_bond_A", "voronoi_volume_A3", "bader_charge_e"], "rows": [["Si", 1.83, 2, 6, 2.5, 2.72, 14.6, -0.85], ["Si", 1.67, 2, 4, 2.65, 2.84, 14.6, -0.38], ["Ti", 0.57, 2, 9, 2.56, 2.67, 15.0, 1.25], ["Si", 0.63, 2, 5, 2.51, 2.64, 14.3, -0.77], ["Si", 1.8, 2, 5, 2.47, 2.59, 13.7, -0.78], ["Si", 0.47, 2, 5, 2.59, 2.81, 15.3, -0.48], ["Si", 0.71, 2, 5, 2.55, 2.77, 15.0, -0.62], ["Ti", 0.58, 2, 10, 2.53, 2.8, 15.4, 1.26], ["Si", 0.55, 2, 4, 2.63, 2.68, 14.7, -0.52], ["Ti", 1.68, 2, 10, 2.51, 2.75, 14.8, 1.24], ["Ti", 1.69, 2, 9, 2.5, 2.63, 14.0, 1.2], ["Si", 1.76, 2, 4, 2.54, 2.61, 13.4, -0.56], ["Ti", "bulk", null, 10, 2.55, 2.67, 14.0, 1.25], ["Si", "bulk", null, 5, 2.55, 2.67, 13.9, -0.62]]}, "r²SCAN_other_forms": [{"repeat_in_coincidence_cells": 1, "boundary_energy_J_m2": 1.109, "excess_volume_A3_per_A2": 0.08}, {"repeat_in_coincidence_cells": 1, "boundary_energy_J_m2": 1.236, "excess_volume_A3_per_A2": 0.06}], "r²SCAN_structure": {"about": "The relaxed bicrystal, in Cartesian Å. One boundary lies at z = 12.63, and the other at about 0.", "cell": [[7.441, -6.315, 0.0], [5.332, 6.315, 0.0], [0.0, 0.0, 25.265]], "atoms": ["Si 6.09 -3.39 0.47", "Si 9.29 -3.36 0.55", "Ti 11.07 -1.29 0.57", "Ti 7.80 -1.20 0.58", "Si 7.51 -5.50 0.63", "Si 9.61 0.90 0.71", "Si 7.23 2.80 1.67", "Ti 5.49 0.72 1.68", "Ti 2.40 0.66 1.69", "Si 3.99 2.77 1.76", "Si 5.91 4.94 1.80", "Si 3.79 -1.42 1.83", "Si 11.17 0.50 2.58", "Si 7.90 0.55 2.59", "Ti 7.52 -3.71 2.61", "Si 6.12 -1.59 2.63", "Si 9.26 -1.57 2.66", "Ti 9.68 2.60 2.66", "Si 5.61 2.48 3.70", "Si 2.38 2.47 3.72", "Ti 4.15 4.57 3.72", "Ti 7.37 4.56 3.76", "Si 0.59 0.37 3.79", "Si 3.78 0.36 3.82", "Si 7.55 -1.89 4.71", "Ti 9.32 0.21 4.73", "Si 4.37 -1.89 4.73", "Ti 6.13 0.22 4.75", "Si 5.75 -3.99 4.77", "Si 7.88 2.30 4.78", "Si 11.63 0.09 5.79", "Si 2.05 0.08 5.79", "Ti 3.80 2.19 5.81", "Ti 8.06 -4.13 5.82", "Si 9.80 -2.03 5.83", "Si 5.57 4.29 5.84", "Si 6.15 2.03 6.79", "Si 9.36 2.03 6.80", "Ti 5.77 -2.18 6.82", "Ti 2.58 -2.19 6.83", "Si 4.34 -0.08 6.84", "Si 7.53 -0.09 6.84", "Si 3.84 4.01 7.85", "Si 8.08 -2.33 7.86", "Ti 5.59 6.10 7.89", "Si 2.01 1.89 7.90", "Ti 9.84 -0.21 7.90", "Si 6.27 -4.43 7.92", "Si 2.61 -0.36 8.82", "Si 5.80 -0.37 8.84", "Ti 4.35 1.76 8.88", "Ti 7.57 1.75 8.91", "Si 4.01 -2.47 8.92", "Si 6.11 3.83 8.93", "Ti 9.48 -2.60 9.97", "Si 9.90 1.57 9.97", "Si 7.71 -4.72 10.00", "Ti 6.31 -2.61 10.02", "Si 11.25 -0.55 10.04", "Si 7.99 -0.50 10.05", "Si 2.59 1.42 10.80", "Si 5.81 1.38 10.83", "Si 7.73 3.55 10.87", "Ti 3.98 -0.66 10.94", "Ti 0.89 -0.72 10.95", "Si 4.48 3.52 10.97", "Si 9.55 -0.90 11.92", "Si 6.32 -0.82 12.00", "Ti 6.03 -5.12 12.06", "Ti 8.09 1.29 12.06", "Si 4.54 -2.95 12.08", "Si 7.74 -2.93 12.16", "Si 6.69 3.39 13.11", "Si 3.48 3.36 13.18", "Ti 1.70 1.29 13.20", "Ti 4.97 1.20 13.21", "Si 5.26 5.50 13.27", "Si 3.17 -0.90 13.34", "Si 5.54 -2.80 14.30", "Ti 7.28 -0.72 14.31", "Ti 10.37 -0.66 14.33", "Si 8.78 -2.77 14.39", "Si 6.87 -4.94 14.43", "Si 8.98 1.42 14.46", "Si 1.60 -0.50 15.22", "Si 4.87 -0.55 15.23", "Ti 5.25 3.71 15.24", "Si 6.66 1.59 15.27", "Si 3.52 1.57 15.29", "Ti 3.09 -2.60 15.30", "Si 7.16 -2.48 16.33", "Si 10.40 -2.47 16.35", "Ti 8.62 -4.57 16.36", "Ti 5.40 -4.56 16.39", "Si 12.19 -0.37 16.42", "Si 9.00 -0.36 16.45", "Si 5.22 1.89 17.34", "Ti 3.46 -0.21 17.36", "Si 8.40 1.89 17.36", "Ti 6.64 -0.22 17.38", "Si 7.02 3.99 17.40", "Si 4.89 -2.30 17.41", "Si 1.15 -0.09 18.42", "Si 10.73 -0.08 18.43", "Ti 8.97 -2.19 18.44", "Ti 4.71 4.13 18.45", "Si 2.97 2.03 18.47", "Si 7.21 -4.29 18.47", "Si 6.62 -2.03 19.42", "Si 3.41 -2.03 19.43", "Ti 7.01 2.18 19.45", "Ti 10.19 2.19 19.46", "Si 8.43 0.08 19.47", "Si 5.24 0.09 19.48", "Si 8.94 -4.01 20.49", "Si 4.69 2.33 20.50", "Ti 7.19 -6.10 20.52", "Si 10.76 -1.89 20.53", "Ti 2.93 0.21 20.54", "Si 6.50 4.43 20.56", "Si 10.16 0.36 21.45", "Si 6.97 0.37 21.47", "Ti 8.42 -1.76 21.51", "Ti 5.20 -1.75 21.54", "Si 8.76 2.47 21.55", "Si 6.67 -3.83 21.57", "Ti 3.30 2.60 22.60", "Si 2.87 -1.57 22.60", "Si 5.06 4.72 22.63", "Ti 6.47 2.61 22.66", "Si 1.52 0.55 22.67", "Si 4.78 0.50 22.68", "Si 10.18 -1.42 23.44", "Si 6.96 -1.38 23.46", "Si 5.04 -3.55 23.50", "Ti 8.79 0.66 23.57", "Ti 11.88 0.72 23.58", "Si 8.29 -3.52 23.60", "Si 3.22 0.90 24.56", "Si 6.45 0.82 24.63", "Ti 6.74 5.12 24.69", "Ti 4.69 -1.29 24.69", "Si 8.24 2.95 24.72", "Si 5.03 2.93 24.79"]}, "run_times": ["search for the boundary's low forms, on the learned potential NEP89 (in LAMMPS) and the learned potential PET-MAD, 2 runs: 880 to 1,363 s each on 16 vCPUs (AMD EPYC).", "r²SCAN relaxation of the bulk, in our DFT code (6 atoms): 95 s on 16 vCPUs (AMD EPYC).", "r²SCAN relaxation of one form of the boundary, with single points of it and of the perfect crystal, in our DFT code, 4 runs (144 atoms): 175 to 478 s each on 32 vCPUs (AMD EPYC, Intel Xeon).", "r²SCAN single points of the bicrystal and the perfect crystal, in our DFT code, 3 runs (144 atoms): 356 to 1,055 s each on 32 vCPUs (AMD EPYC, Intel Xeon).", "search for the weakest cut, on the learned potential PET-MAD (144 atoms): 104 s on 16 vCPUs (Intel Xeon).", "r²SCAN relaxation and single point of the cleaved cell, in our DFT code, 2 runs (144 atoms): 956 to 1,058 s each on 32 vCPUs (AMD EPYC, Intel Xeon).", "PBEsol relaxation of the bulk, in our DFT code (6 atoms): 78 s on 16 vCPUs (AMD EPYC).", "PBEsol single points of the bicrystal and the perfect crystal, in our DFT code (144 atoms): 197 s on 32 vCPUs (AMD EPYC).", "PBEsol single point of the cleaved cell, in our DFT code (144 atoms): 303 s on 32 vCPUs (AMD EPYC).", "RPBE relaxation of the bulk, in our DFT code (6 atoms): 65 s on 16 vCPUs (AMD EPYC).", "RPBE single points of the bicrystal and the perfect crystal, in our DFT code (144 atoms): 163 s on 32 vCPUs (AMD EPYC).", "RPBE single point of the cleaved cell, in our DFT code (144 atoms): 270 s on 32 vCPUs (AMD EPYC)."]}